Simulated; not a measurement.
{"property": "segregation of a dopant, solute or vacancy to a planar fault", "host": "HfN", "host_structure": "rock-salt", "fault": "coherent twin boundary through the cations on (1 1 1)", "guest": "Fe on a site of Hf", "series": ["Guests on sites of Hf at the coherent twin boundary through the cations on (1 1 1) in rock-salt HfN"], "definition": "A segregation energy is that of the cell with the guest at a site, less that with it at the reference, 7.9 Å from the fault's middle. A negative one means that the fault binds the guest. The crystal is mirrored across the boundary.", "method": "r²SCAN, with plane waves and PAW, in a fixed periodic cell of 252 sites, in which the faults lie 18 Å apart and the guest 9.6 Å from its images. The learned potential PET-MAD, which knows no charge, relaxed 12 starts, with the guest or its neighbours pushed off each site. r²SCAN relaxed every atom, from each ideal site and from a form off it, keeping each start's symmetry. The plane waves faded out smoothly about a cutoff of 510 eV, with Gaussian smearing of 0.2 eV, and energies are taken to zero width. It was relaxed on 3×3×1 k-points, and its energy is on 8×8×2. The DFT code's search for lower electronic states ran on each final structure, on the coarser mesh, and included magnetic ones. PBEsol and RPBE repeated the main sites as single points on r²SCAN's structures, at 480 and 480 eV. The structures were scaled by 0.995 for PBEsol and 1.011 for RPBE, which brings the pure host to that functional's own volume. There is no spin–orbit coupling, and no vibration or temperature. Neighbours are listed out to 2.76 Å, or to 1.22 times the nearest one's distance if that is more. As the guest left the centre of a far site, it was also pushed that way at each site where it had stayed at the centre, and relaxed again. The guest was also pushed 0.3 Å and relaxed again, at the twin's own site along the normal and both ways in the plane, and at the farthest site along the normal.", "known_errors": "These segregation energies haven't been checked against measurements. Wider or longer cells, or denser k-meshes, moved the energies of ten substitutional solutes in nonmagnetic elemental metals by 0.005 eV (5%) on average, and at most by 0.02. Larger cells weren't tried in compounds. A search with three times the starts and no symmetry changed one of 13 cases drawn at random, none of them an interstitial, by over 0.01 eV. That was Ni in TiN, by 0.06, which can leave its site in several directions. A metal's expansion is an estimate, corrected by the finer mesh's stress and a guessed stiffness, and can differ by 0.05 Å from its relaxed structure's.", "doubts": ["Some of these results are doubtful; see the notes after them."], "segregation_energy_on_the_site_nearest_the_fault's_middle_eV": {"r2SCAN": 0.696, "PBEsol": 0.508, "RPBE": 0.555}, "agreement": "The methods agree on the sign. They span 0.188, or 32% of their mean size.", "lowest_site_near_the_fault": {"height_ang": -2.65, "segregation_energy_eV": {"r2SCAN": 0.11, "PBEsol": 0.07, "RPBE": 0.084}}, "sites": [{"height_ang": 0.0, "segregation_energy_eV": {"r2SCAN": 0.696, "PBEsol": 0.508, "RPBE": 0.555}, "r2SCAN": {"without_the_guest": {"neighbours_ang": "6 N at 2.313", "bader_charge_e": 1.76}, "neighbours_ang": "6 N at 2.350", "move_off_the_site_ang": 0.0, "bader_charge_e": 0.84, "moment_muB": 3.11, "segregation_on_the_coarser_mesh_eV": 0.586}}, {"height_ang": -2.65, "segregation_energy_eV": {"r2SCAN": 0.11, "PBEsol": 0.07, "RPBE": 0.084}, "r2SCAN": {"without_the_guest": {"neighbours_ang": "3 N at 2.235, 3 N at 2.255", "bader_charge_e": 2.11}, "neighbours_ang": "3 N at 2.186, 3 N at 2.433", "move_off_the_site_ang": 0.31, "bader_charge_e": 0.9, "moment_muB": 2.94, "segregation_on_the_coarser_mesh_eV": 0.102}}, {"height_ang": -5.28, "segregation_energy_eV": {"r2SCAN": -0.053}, "r2SCAN": {"without_the_guest": {"neighbours_ang": "3 N at 2.259, 3 N at 2.279", "bader_charge_e": 2.0}, "neighbours_ang": "3 N at 2.217, 3 N at 2.422", "move_off_the_site_ang": 0.23, "bader_charge_e": 0.89, "moment_muB": 2.93, "segregation_on_the_coarser_mesh_eV": -0.1}}, {"height_ang": -7.87, "role": "the reference", "stands_at_eV": 0.0, "r2SCAN": {"without_the_guest": {"neighbours_ang": "3 N at 2.257, 3 N at 2.265", "bader_charge_e": 2.03}, "neighbours_ang": "3 N at 2.266, 3 N at 2.341", "move_off_the_site_ang": 0.08, "bader_charge_e": 0.96, "moment_muB": 3.03}}], "change_in_the_fault's_energy_for_each_percent_of_those_sites_mJ_per_m2": {"about": "It's an estimate for dilute guests spread at random, with no segregation. One part sums the energies on the 3 atomic planes of Hf nearest the fault, and is uncertain by about 2.9, from the reference alone. The other is from the fault's own stress, as each per cent changes the lattice by −0.032%, taken as alike along all axes.", "r2SCAN": 14.6, "its_parts": {"from_the_sites": 16.5, "from_the_lattice": -2.0}}, "relaxation_volume_at_the_reference_from_the_cell's_pressure_r2SCAN_ang3": -2.2, "clean_fault_r2SCAN": {"energy_mJ_per_m2": -98.4, "expansion_along_the_normal_ang": 0.09, "volume_for_each_site_ang3": 11.64}, "perfect_crystal_r2SCAN": {"space_group": "Fm-3m (225)", "unstrained_cell_to_which_the_indices_refer": {"a_ang": 4.526, "b_ang": 4.526, "c_ang": 4.526, "alpha": 90.0, "beta": 90.0, "gamma": 90.0}, "bulk_modulus_at_fixed_shape_and_sites_GPa": 282}, "structures_r2SCAN": {"about": "The atoms are those nearest the guest, in Å from it, with z along the fault's normal.", "cell_ang": [[9.6, 0.0, 0.0], [-4.8, 8.314, 0.0], [0.0, 0.0, 36.737]], "at_a_height_of_0.0_ang": ["Fe 0.000 0.000 0.000", "N -1.632 -0.942 -1.403", "N -1.632 -0.942 1.403", "N 0.000 1.885 -1.403", "N 0.000 1.885 1.403", "N 1.633 -0.942 -1.403", "N 1.633 -0.942 1.403", "Hf -1.613 -2.747 0.000", "Hf 1.614 -2.747 0.000", "Hf -3.186 -0.023 0.000", "Hf -1.572 2.771 0.000", "Hf 1.573 2.771 0.000", "Hf 3.186 -0.023 0.000", "Hf 0.001 -1.829 -2.618", "Hf 0.001 -1.829 2.618", "Hf -1.583 0.915 -2.618", "Hf -1.583 0.915 2.618", "Hf 1.584 0.915 -2.618", "Hf 1.584 0.915 2.618", "N 3.185 1.839 -1.377", "N 3.185 1.839 1.377", "N 0.000 -3.678 -1.377", "N 0.000 -3.678 1.377", "N -3.185 1.839 -1.377", "N -3.185 1.839 1.377", "N 0.000 0.000 -3.933", "N 0.000 0.000 3.933"], "at_the_reference": ["Fe 0.000 0.000 0.000", "N -1.636 -0.945 -1.252", "N 0.000 1.889 -1.252", "N 1.636 -0.945 -1.252", "N 1.622 0.936 1.404", "N 0.000 -1.873 1.404", "N -1.622 0.936 1.404", "Hf 1.581 0.913 -2.498", "Hf 0.000 -1.826 -2.498", "Hf -1.581 0.913 -2.498", "Hf 1.578 2.732 0.088", "Hf -1.577 -2.733 0.088", "Hf 3.155 0.000 0.088", "Hf 1.577 -2.733 0.088", "Hf -3.155 0.000 0.088", "Hf -1.578 2.732 0.088", "Hf -1.577 -0.911 2.637", "Hf 0.000 1.822 2.637", "Hf 1.577 -0.911 2.637", "N 0.000 0.000 -3.822", "N 3.204 1.850 -1.223", "N 0.000 -3.700 -1.223", "N -3.204 1.850 -1.223", "N 3.206 -1.851 1.375", "N 0.000 3.702 1.375", "N -3.206 -1.851 1.375", "N 0.000 0.000 4.004"]}, "notes_on_the_results": {"doubts": ["The two farthest sites differ by 0.053 eV, or 8% of the largest energy near the fault, so the reference is that uncertain."]}, "run_times": ["r²SCAN relaxation of the perfect crystal, in the DFT code (2 atoms): 21 s on 8 vCPUs (AMD EPYC).", "a search of a boundary's structures on the learned potential PET-MAD (28 atoms): 53 s on 16 vCPUs (AMD EPYC).", "r²SCAN relaxation of a fault, with single points of it and of the perfect crystal, in the DFT code (28 atoms): 845 s on 16 vCPUs (AMD EPYC).", "a search of a guest's sites and forms on the learned potential PET-MAD (252 atoms): 101 s on 16 vCPUs (Intel Xeon).", "r²SCAN runs of the wide cell without a guest, in the DFT code, 2 runs (252 atoms): 565 to 1,404 s each on 16 vCPUs (AMD EPYC, Intel Xeon).", "r²SCAN relaxation and single point of a guest at one site, in the DFT code, 5 runs (252 atoms): 2,580 to 4,586 s each on 32 vCPUs (AMD EPYC, Intel Xeon).", "r²SCAN relaxation and single point of a guest at one site, in the DFT code, 8 runs (252 atoms): 91 to 465 s each on one H100.", "PBEsol search for the perfect crystal's volume, in the DFT code (2 atoms): 9 s on 8 vCPUs (AMD EPYC).", "PBEsol single points on r²SCAN's structures, in the DFT code, 3 runs (252 atoms): 82 to 240 s each on one H100.", "RPBE search for the perfect crystal's volume, in the DFT code (2 atoms): 13 s on 8 vCPUs (AMD EPYC).", "RPBE single points on r²SCAN's structures, in the DFT code, 3 runs (252 atoms): 89 to 258 s each on one H100."]}